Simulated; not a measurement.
{"material": "Pnma SrCaSi(001) on P-62m CaAgAs(10-10)", "family": "junctions of semiconductors and insulators", "design": {"substrate": "CaAgAs", "film": "SrCaSi", "fit": 1}, "method": "One abrupt interface between two stoichiometric slabs in vacuum, at 0 K, with the film strained to the substrate. Indices are on the axes of each space group's standard setting. Each crystal was relaxed beforehand in r²SCAN+rVV10 in VASP. The learned potential PET-MAD ranked its faces and endings, and with D3 chose the arrangement, and but for magnetic metals and some other magnets set the film's thinning and inner displacements and each slab's far face, which DFT holds as they are. r²SCAN+rVV10 in our DFT code (PAW, 480 eV, dipole correction) relaxed up to 6 Å on each side of the interface, and the same atoms of each slab alone, for up to three pairs of endings. The values are those of the pair with the highest work of separation less the cost of its two cuts, which is the potential's less what the bare slabs gain in DFT. Band edges are those of the unstrained bulk crystals in HSE06, plus any spin–orbit shift, lined up by the atoms' potentials in each slab's middle, and followed to the interface along any field there. The spin–orbit shifts of CaAgAs are HSE06's own, on that build. They're how far the whole zone's edges move, against the mean potential, when the coupling is turned on. The spin–orbit shifts of SrCaSi are from r²SCAN in VASP.", "check_against_measurements": {"summary": "The valence offsets were compared with published measurements on 103 pairs, whatever face was measured, and the conduction offsets on 40, many of them derived from measured gaps. They were 0.91 and 0.93 eV off (root mean square). Half of the valence offsets were within 0.38 eV, but 19 missed by over 1 eV, and the worst by 3.9 eV. Sorted afterwards, those with a face that is said to be made neutral by a partly filled plane, or with a warning of a field, did no better than predicting no change, and those with a gap of over 6 eV were about 1.2 eV off. The work and the dipole are unchecked. About a fifth of the library was added after this comparison: most of its magnets, ordered alloys and semimetals, every crystal of over 24 atoms, and those with Pr, Nd or a noble gas.", "properties": {"valence offset": {"bar": "missed, with a mean error in a change of 0.92 eV, against a bar of 0.35 and 1.76 for predicting no change", "least_change_taken_as_resolved": "0.95 eV"}, "conduction offset": {"bar": "missed, with a mean error in a change of 0.70 eV, against a bar of 0.35 and 1.42 for predicting no change", "least_change_taken_as_resolved": "0.95 eV"}}}, "warnings": ["Nothing tests how far the two crystals would react in time, or whether this interface could be grown. Other faces, endings or oxygen contents can give very different values."], "caution": "Some of these results are doubtful; see the notes after them.", "substrate": {"formula": "CaAgAs", "space_group": "P-62m", "lattice_lengths_A": [7.18, 7.18, 4.264], "face": "(10-10)", "cells_in_the_ending": 1, "outer_planes_before_relaxing": "Ag, As at 0.5 Å, Ca at 1.0 Å, Ca at 2.1 Å", "on_the_relaxed_bare_face": "each element's outermost atom lies at a depth of 0.0 Å for Ag, 0.3 Å for As and 0.6 Å for Ca", "hse06_gap_eV": 0.06, "r2scan_rvv10_gap_without_spin_orbit_coupling_eV": 0.1, "spin_orbit_coupling_included": true, "bare_ionisation_energy_eV": 3.7, "bare_electron_affinity_eV": 3.64}, "film": {"formula": "SrCaSi", "space_group": "Pnma", "lattice_lengths_A": [8.066, 4.911, 9.105], "face": "(001)", "cells_in_the_ending": 1, "outer_planes_before_relaxing": "Sr, CaSi at 0.8 Å, CaSi at 2.5 Å", "on_the_relaxed_bare_face": "each element's outermost atom lies at a depth of 0.0 Å for Sr, 0.8 Å for Si and 0.8 Å for Ca", "note": "The lattice lengths are the unstrained crystal's, and the bare levels the strained film's.", "hse06_gap_eV": 0.83, "r2scan_rvv10_gap_without_spin_orbit_coupling_eV": 0.67, "spin_orbit_coupling_included": true, "bare_ionisation_energy_eV": 2.83, "bare_electron_affinity_eV": 2.0}, "fit": "3 cells of SrCaSi(001) on 4 of CaAgAs(10-10), with [100] along [1-213], in 122.5 Å² and 234 atoms; the film is strained by +3.9% and −0.8% in the plane and −0.8% along its normal", "values": {"valence_offset_eV": -0.31, "conduction_offset_eV": 0.46, "work_of_separation_J_per_m2": 1.45, "shortest_distance_across_A": 2.46, "interface_dipole_eV": -1.18, "alignment": "straddling (type I), with the lower conduction edge in CaAgAs and the higher valence edge in CaAgAs"}, "standard_errors": {}, "definitions": {"valence_offset_eV": "The film's valence edge less the substrate's.", "conduction_offset_eV": "The film's conduction edge less the substrate's.", "work_of_separation_J_per_m2": "The energy to part the interface into two relaxed slabs, with the film still strained.", "shortest_distance_across_A": "The shortest distance between an atom of the substrate and one of the film.", "interface_dipole_eV": "How far joining raises the film's levels against the substrate's, from where a common vacuum level puts them."}, "search": ["the learned potential PET-MAD, with D3's dispersion, relaxed 48 placings of 3 pairs of endings, and has a work of separation of 1.55 J/m² for this one", "CaAgAs ends, before relaxing and in one cell of its face, in Ag, As at 0.5 Å, Ca at 1.0 Å, Ca at 2.1 Å", "SrCaSi ends, before relaxing and in one cell of its face, in Sr, CaSi at 0.8 Å, CaSi at 2.5 Å"], "other_endings": ["in the same DFT with CaAgAs ending in CaAgAs, Ag at 1.6 Å, As at 2.1 Å, Ca at 2.6 Å, which ranks 0.34 J/m² behind: valence offset −0.29 eV, conduction offset +0.48 eV and work of separation 1.11 J/m², with a bare ionisation energy of 3.30 eV for CaAgAs and Si–As nearest across (its joined cell's furthest atom, of Ag, moved 0.71 Å; less sure, for a field in a slab and next to no gap in the joined cell)", "in the same DFT with CaAgAs ending in Ca, As at 0.5 Å, Ag at 1.0 Å, CaAgAs at 2.6 Å, which ranks 0.45 J/m² behind: valence offset −0.74 eV, conduction offset +0.03 eV, dipole −0.50 eV and work of separation 0.99 J/m², with a bare ionisation energy of 2.60 eV for CaAgAs and Si–Ag nearest across (its joined cell's furthest atom, of Ag, moved 1.51 Å; less sure, for a rearranged joined cell)"], "bonding": "shortest distance across 2.46 Å (Si–Ag, the film's atom first); contacts within 1.17 times their covalent radii and 0.7 Å of both atoms' shortest: Si–Ag 2.4 per nm² at 2.46–2.86 Å, Si–As 0.8 per nm² at 2.52 Å, Ca–Ag 2.4 per nm² at 2.97–3.38 Å, Ca–As 2.4 per nm² at 3.01–3.22 Å, Si–Ca 1.6 per nm² at 3.01–3.15 Å, Sr–Ag 3.3 per nm² at 3.03–3.33 Å, Sr–As 3.3 per nm² at 3.08–3.22 Å, Sr–Ca 1.6 per nm² at 3.32–3.56 Å, Ca–Ca 1.6 per nm² at 3.41–3.73 Å", "structure": {"cell_A": [[4.264, 7.18, 0.0], [-12.792, 7.18, 0.0], [0.0, 0.0, 60.48]], "symbols": "Ca Ag As Ag As Ca Ca As Ag Ca Ag As Ag As Ca Ca As Ag Ca Ag As Ag As Ca Ca As Ag Ca Ag As Ag As Ca Ca As Ag Ca Ag As Ag As Ca Ca As Ag Ca Ag As Ag As Ca Ca As Ag Ca Ag As Ag As Ca Ca As Ag Ca Ag As Ag As Ca Ca As Ag Ca Ag As Ag As Ca Ca As Ag Ca Ag As Ag As Ca Ca As Ag Ca Ag As Ag As Ca Ca As Ag Ca Ag As Ag As Ca Ca As Ag Ca Ag As Ag As Ca Ca As Ag Ca Ag As Ag As Ca Ca As Ag Ca Ag As Ag As Ca Ca As Ag Ca Ag As Ag As Ca Ca As Ag Sr Si Ca Ca Si Sr Sr Si Ca Ca Si Sr Sr Si Ca Ca Si Sr Sr Si Ca Ca Si Sr Sr Si Ca Ca Si Sr Sr Si Ca Ca Si Sr Sr Si Ca Ca Si Sr Sr Si Ca Ca Si Sr Sr Si Ca Ca Si Sr Sr Si Ca Ca Si Sr Sr Si Ca Ca Si Sr Sr Si Ca Ca Si Sr Sr Si Ca Ca Si Sr Sr Si Ca Ca Si Sr Sr Si Ca Ca Si Sr", "substrate_atoms": 144, "positions_from_the_learned_potential_A": [[-8.53, 10.08, 7.47], [-6.4, 12.77, 7.63], [0.0, 0.01, 7.38], [-6.4, 8.08, 8.93], [-6.4, 10.75, 9.38], [-8.53, 12.91, 9.98], [-8.53, 9.25, 11.02], [-10.66, 7.18, 11.54], [-6.4, 11.67, 12.03], [-8.53, 13.74, 13.58], [-6.4, 8.98, 13.58], [-8.53, 10.77, 13.58], [-6.4, 11.67, 15.14], [-6.4, 7.18, 15.66], [-8.53, 9.28, 16.16], [-8.53, 12.88, 17.23], [-6.4, 10.77, 17.73], [-6.4, 8.08, 18.25], [-8.53, 10.15, 19.8], [-6.4, 12.57, 19.8], [-8.53, 14.36, 19.8], [-6.4, 8.08, 21.35], [-6.4, 10.77, 21.87], [-8.53, 12.88, 22.38], [-8.53, 9.28, 23.45], [-10.66, 7.18, 23.95], [-6.4, 11.67, 24.47], [-8.49, 13.78, 25.99], [-6.38, 8.98, 26.0], [-8.46, 10.76, 25.97], [-6.34, 11.66, 27.56], [-6.38, 7.14, 28.05], [-8.54, 9.29, 28.55], [-8.47, 12.81, 29.49], [-6.32, 10.71, 30.16], [-6.61, 7.98, 30.59], [-4.26, 10.08, 7.47], [-6.4, 5.59, 7.63], [-8.53, 7.19, 7.38], [-2.14, 8.08, 8.93], [-2.13, 10.75, 9.38], [-8.53, 5.73, 9.98], [-4.26, 9.25, 11.02], [-6.4, 7.18, 11.54], [-6.4, 4.49, 12.03], [-8.53, 6.56, 13.58], [-2.13, 8.98, 13.58], [-4.26, 10.77, 13.58], [-6.4, 4.49, 15.14], [-2.13, 7.18, 15.66], [-4.26, 9.28, 16.16], [-8.53, 5.69, 17.23], [-2.13, 10.77, 17.73], [-2.13, 8.08, 18.25], [-4.26, 10.15, 19.8], [-6.4, 5.39, 19.8], [-8.53, 7.18, 19.8], [-2.13, 8.08, 21.35], [-6.4, 3.59, 21.87], [-8.53, 5.69, 22.38], [-4.26, 9.28, 23.45], [-6.4, 7.18, 23.95], [-6.4, 4.49, 24.47], [-8.54, 6.58, 26.02], [-2.16, 8.96, 26.0], [-4.26, 10.78, 25.99], [-6.45, 4.4, 27.59], [-2.21, 7.08, 28.04], [-4.26, 9.27, 28.5], [-8.46, 5.66, 29.7], [-2.19, 10.63, 30.29], [-1.64, 7.04, 30.73], [-0.0, 2.9, 7.47], [2.13, 5.59, 7.63], [0.0, 7.19, 7.38], [-10.67, 8.08, 8.93], [-10.66, 10.75, 9.38], [-0.0, 5.73, 9.98], [-0.0, 2.07, 11.02], [2.13, 7.18, 11.54], [2.13, 4.49, 12.03], [0.0, 6.56, 13.58], [-10.66, 8.98, 13.58], [0.0, 3.59, 13.58], [2.13, 4.49, 15.14], [-10.66, 7.18, 15.66], [0.0, 2.1, 16.16], [-0.0, 5.69, 17.23], [-10.66, 10.77, 17.73], [-10.66, 8.08, 18.25], [0.0, 2.97, 19.8], [2.13, 5.39, 19.8], [0.0, 7.18, 19.8], [-10.66, 8.08, 21.35], [2.13, 3.59, 21.87], [0.0, 5.69, 22.38], [0.0, 2.1, 23.45], [2.13, 7.18, 23.95], [2.13, 4.49, 24.47], [0.0, 6.62, 25.91], [-10.68, 8.99, 26.03], [-0.01, 3.61, 26.1], [2.29, 4.43, 27.41], [-10.63, 7.2, 28.18], [-0.02, 2.04, 28.84], [0.06, 5.45, 29.01], [2.19, 3.71, 30.0], [-10.86, 8.08, 30.99], [-4.26, 2.9, 7.47], [-2.13, 5.59, 7.63], [-4.26, 7.19, 7.38], [2.13, 8.08, 8.93], [-2.13, 3.57, 9.38], [-4.27, 5.73, 9.98], [-0.0, 9.25, 11.02], [-2.13, 7.18, 11.54], [-2.13, 4.49, 12.03], [-4.26, 6.56, 13.58], [-2.13, 1.8, 13.58], [-4.26, 3.59, 13.58], [-2.13, 4.49, 15.14], [2.13, 7.18, 15.66], [-0.0, 9.28, 16.16], [-4.26, 5.69, 17.23], [-2.13, 3.59, 17.73], [2.13, 8.08, 18.25], [-4.26, 2.97, 19.8], [-2.13, 5.39, 19.8], [-4.26, 7.18, 19.8], [2.13, 8.08, 21.35], [-2.13, 3.59, 21.87], [-4.26, 5.69, 22.38], [0.0, 9.28, 23.45], [-2.13, 7.18, 23.95], [-2.13, 4.49, 24.47], [-4.29, 6.53, 25.98], [-2.12, 1.85, 26.02], [-4.33, 3.54, 26.03], [-2.27, 4.4, 27.5], [2.18, 7.21, 27.98], [-0.12, 9.18, 28.64], [-4.37, 5.48, 29.58], [-2.19, 3.52, 30.43], [1.65, 7.75, 30.62], [-6.14, 9.33, 53.1], [-7.35, 12.09, 52.32], [-10.09, 7.51, 52.32], [-4.78, 11.64, 50.88], [-7.46, 7.15, 50.73], [-8.38, 10.35, 49.95], [-10.51, 6.78, 48.66], [-5.37, 10.69, 48.03], [-6.95, 7.98, 47.72], [-7.84, 11.29, 46.39], [-9.43, 8.58, 46.08], [-8.56, 5.28, 45.45], [-6.43, 8.87, 44.15], [-7.3, 12.17, 43.51], [-9.98, 7.7, 43.21], [-4.82, 11.57, 41.87], [-7.5, 7.1, 41.57], [-8.36, 10.4, 40.93], [-10.49, 6.82, 39.63], [-5.37, 10.69, 39.0], [-6.95, 7.98, 38.69], [-7.84, 11.29, 37.36], [-9.43, 8.58, 37.05], [-8.35, 5.22, 36.34], [-6.43, 8.71, 35.11], [-7.47, 12.11, 34.57], [-10.11, 7.5, 34.35], [-5.23, 11.72, 32.76], [-7.9, 7.13, 32.51], [-8.64, 10.17, 32.24], [-1.88, 6.94, 53.1], [-3.09, 9.7, 52.32], [-5.83, 5.12, 52.32], [-0.51, 9.25, 50.88], [-3.2, 4.76, 50.73], [-4.12, 7.96, 49.95], [-6.25, 4.38, 48.66], [-1.1, 8.3, 48.03], [-2.69, 5.59, 47.72], [-3.58, 8.9, 46.39], [-5.17, 6.19, 46.08], [-4.3, 2.89, 45.45], [-2.17, 6.48, 44.15], [-3.04, 9.78, 43.51], [-5.71, 5.31, 43.21], [-0.56, 9.18, 41.87], [-3.23, 4.71, 41.57], [-4.1, 8.01, 40.93], [-6.23, 4.42, 39.63], [-1.1, 8.3, 39.0], [-2.69, 5.59, 38.69], [-3.58, 8.9, 37.36], [-5.17, 6.19, 37.05], [-4.47, 2.99, 36.3], [-2.17, 6.62, 34.96], [-3.06, 9.85, 34.51], [-5.98, 5.04, 32.99], [-0.27, 9.24, 32.4], [-2.86, 5.12, 32.21], [-3.94, 8.58, 31.92], [2.39, 4.55, 53.1], [1.17, 7.31, 52.32], [-1.56, 2.72, 52.32], [3.75, 6.86, 50.88], [1.07, 2.36, 50.73], [0.14, 5.56, 49.95], [-1.98, 1.99, 48.66], [3.16, 5.9, 48.03], [1.58, 3.2, 47.72], [0.69, 6.5, 46.39], [-0.9, 3.8, 46.08], [-0.04, 0.49, 45.45], [2.1, 4.09, 44.15], [1.23, 7.39, 43.51], [-1.45, 2.91, 43.21], [3.71, 6.78, 41.87], [1.03, 2.32, 41.57], [0.17, 5.62, 40.93], [-1.96, 2.03, 39.63], [3.16, 5.9, 39.0], [1.58, 3.2, 38.69], [0.69, 6.5, 37.36], [-0.9, 3.8, 37.05], [-0.1, 0.54, 36.42], [2.11, 4.02, 35.33], [1.18, 7.47, 34.52], [-1.57, 2.87, 34.13], [3.72, 6.91, 32.93], [1.03, 2.19, 33.08], [0.39, 5.13, 32.25]], "relaxed_positions_A": [[-8.53, 10.08, 7.47], [-6.4, 12.77, 7.63], [0.0, 0.01, 7.38], [-6.4, 8.08, 8.93], [-6.4, 10.75, 9.38], [-8.53, 12.91, 9.98], [-8.53, 9.25, 11.02], [-10.66, 7.18, 11.54], [-6.4, 11.67, 12.03], [-8.53, 13.74, 13.58], [-6.4, 8.98, 13.58], [-8.53, 10.77, 13.58], [-6.4, 11.67, 15.14], [-6.4, 7.18, 15.66], [-8.53, 9.28, 16.16], [-8.53, 12.88, 17.23], [-6.4, 10.77, 17.73], [-6.4, 8.08, 18.25], [-8.53, 10.15, 19.8], [-6.4, 12.57, 19.8], [-8.53, 14.36, 19.8], [-6.4, 8.08, 21.35], [-6.4, 10.77, 21.87], [-8.53, 12.88, 22.38], [-8.53, 9.28, 23.45], [-10.66, 7.18, 23.95], [-6.4, 11.67, 24.47], [-8.48, 13.77, 26.01], [-6.37, 8.95, 26.01], [-8.45, 10.76, 25.97], [-6.32, 11.68, 27.58], [-6.39, 7.16, 28.08], [-8.54, 9.31, 28.57], [-8.44, 12.83, 29.53], [-6.33, 10.73, 30.17], [-6.58, 8.04, 30.61], [-4.26, 10.08, 7.47], [-6.4, 5.59, 7.63], [-8.53, 7.19, 7.38], [-2.14, 8.08, 8.93], [-2.13, 10.75, 9.38], [-8.53, 5.73, 9.98], [-4.26, 9.25, 11.02], [-6.4, 7.18, 11.54], [-6.4, 4.49, 12.03], [-8.53, 6.56, 13.58], [-2.13, 8.98, 13.58], [-4.26, 10.77, 13.58], [-6.4, 4.49, 15.14], [-2.13, 7.18, 15.66], [-4.26, 9.28, 16.16], [-8.53, 5.69, 17.23], [-2.13, 10.77, 17.73], [-2.13, 8.08, 18.25], [-4.26, 10.15, 19.8], [-6.4, 5.39, 19.8], [-8.53, 7.18, 19.8], [-2.13, 8.08, 21.35], [-6.4, 3.59, 21.87], [-8.53, 5.69, 22.38], [-4.26, 9.28, 23.45], [-6.4, 7.18, 23.95], [-6.4, 4.49, 24.47], [-8.54, 6.57, 26.04], [-2.17, 8.93, 26.01], [-4.26, 10.78, 25.99], [-6.46, 4.43, 27.64], [-2.24, 7.07, 28.03], [-4.25, 9.28, 28.52], [-8.46, 5.69, 29.76], [-2.22, 10.63, 30.33], [-1.49, 7.12, 30.73], [-0.0, 2.9, 7.47], [2.13, 5.59, 7.63], [0.0, 7.19, 7.38], [-10.67, 8.08, 8.93], [-10.66, 10.75, 9.38], [-0.0, 5.73, 9.98], [-0.0, 2.07, 11.02], [2.13, 7.18, 11.54], [2.13, 4.49, 12.03], [0.0, 6.56, 13.58], [-10.66, 8.98, 13.58], [0.0, 3.59, 13.58], [2.13, 4.49, 15.14], [-10.66, 7.18, 15.66], [0.0, 2.1, 16.16], [0.0, 5.69, 17.23], [-10.66, 10.77, 17.73], [-10.66, 8.08, 18.25], [0.0, 2.97, 19.8], [2.13, 5.39, 19.8], [0.0, 7.18, 19.8], [-10.66, 8.08, 21.35], [2.13, 3.59, 21.87], [0.0, 5.69, 22.38], [0.0, 2.1, 23.45], [2.13, 7.18, 23.95], [2.13, 4.49, 24.47], [-0.01, 6.6, 25.93], [-10.69, 8.99, 26.04], [-0.02, 3.62, 26.12], [2.32, 4.46, 27.44], [-10.63, 7.22, 28.19], [-0.04, 2.05, 28.86], [0.04, 5.42, 29.01], [2.19, 3.73, 30.03], [-10.88, 8.11, 30.99], [-4.26, 2.9, 7.47], [-2.13, 5.59, 7.63], [-4.26, 7.19, 7.38], [2.13, 8.08, 8.93], [-2.13, 3.57, 9.38], [-4.27, 5.73, 9.98], [-0.0, 9.25, 11.02], [-2.13, 7.18, 11.54], [-2.13, 4.49, 12.03], [-4.26, 6.56, 13.58], [-2.13, 1.8, 13.58], [-4.26, 3.59, 13.58], [-2.13, 4.49, 15.14], [2.13, 7.18, 15.66], [0.0, 9.28, 16.16], [-4.26, 5.69, 17.23], [-2.13, 3.59, 17.73], [2.13, 8.08, 18.25], [-4.26, 2.97, 19.8], [-2.13, 5.39, 19.8], [-4.26, 7.18, 19.8], [2.13, 8.08, 21.35], [-2.13, 3.59, 21.87], [-4.26, 5.69, 22.38], [0.0, 9.28, 23.45], [-2.13, 7.18, 23.95], [-2.13, 4.49, 24.47], [-4.31, 6.5, 26.0], [-2.12, 1.82, 26.03], [-4.34, 3.53, 26.02], [-2.34, 4.38, 27.56], [2.18, 7.2, 28.0], [-0.17, 9.19, 28.64], [-4.39, 5.49, 29.67], [-2.21, 3.51, 30.4], [1.48, 7.76, 30.6], [-6.14, 9.32, 53.16], [-7.35, 12.07, 52.38], [-10.09, 7.49, 52.38], [-4.77, 11.63, 50.94], [-7.46, 7.13, 50.79], [-8.38, 10.33, 50.02], [-10.51, 6.76, 48.72], [-5.36, 10.67, 48.09], [-6.95, 7.97, 47.78], [-7.84, 11.27, 46.45], [-9.42, 8.57, 46.14], [-8.56, 5.26, 45.51], [-6.43, 8.86, 44.21], [-7.29, 12.16, 43.57], [-9.97, 7.68, 43.27], [-4.81, 11.55, 41.93], [-7.49, 7.09, 41.63], [-8.36, 10.39, 40.99], [-10.48, 6.8, 39.69], [-5.36, 10.67, 39.06], [-6.95, 7.97, 38.75], [-7.84, 11.27, 37.42], [-9.42, 8.57, 37.11], [-8.38, 5.19, 36.44], [-6.44, 8.7, 35.17], [-7.46, 12.09, 34.61], [-10.06, 7.48, 34.39], [-5.19, 11.66, 32.79], [-7.89, 7.14, 32.5], [-8.64, 10.18, 32.29], [-1.87, 6.92, 53.16], [-3.08, 9.68, 52.38], [-5.82, 5.1, 52.38], [-0.51, 9.23, 50.94], [-3.19, 4.74, 50.79], [-4.11, 7.94, 50.02], [-6.24, 4.36, 48.72], [-1.1, 8.28, 48.09], [-2.68, 5.57, 47.78], [-3.57, 8.88, 46.45], [-5.16, 6.17, 46.14], [-4.29, 2.87, 45.51], [-2.16, 6.46, 44.21], [-3.03, 9.76, 43.57], [-5.71, 5.29, 43.27], [-0.55, 9.16, 41.93], [-3.23, 4.69, 41.63], [-4.09, 7.99, 40.99], [-6.22, 4.4, 39.69], [-1.1, 8.28, 39.06], [-2.68, 5.57, 38.75], [-3.57, 8.88, 37.42], [-5.16, 6.17, 37.11], [-4.46, 2.97, 36.39], [-2.15, 6.58, 35.06], [-3.05, 9.86, 34.54], [-5.98, 5.04, 33.09], [-0.26, 9.27, 32.47], [-2.85, 5.11, 32.23], [-3.88, 8.5, 31.97], [2.39, 4.53, 53.16], [1.18, 7.29, 52.38], [-1.56, 2.71, 52.38], [3.76, 6.84, 50.94], [1.07, 2.34, 50.79], [0.15, 5.55, 50.02], [-1.98, 1.97, 48.72], [3.17, 5.88, 48.09], [1.58, 3.18, 47.78], [0.69, 6.49, 46.45], [-0.9, 3.78, 46.14], [-0.03, 0.48, 45.51], [2.1, 4.07, 44.21], [1.24, 7.37, 43.57], [-1.44, 2.89, 43.27], [3.72, 6.77, 41.93], [1.04, 2.3, 41.63], [0.17, 5.6, 40.99], [-1.96, 2.01, 39.69], [3.17, 5.88, 39.06], [1.58, 3.18, 38.75], [0.69, 6.49, 37.42], [-0.9, 3.78, 37.11], [-0.08, 0.51, 36.48], [2.13, 3.98, 35.39], [1.19, 7.46, 34.56], [-1.55, 2.88, 34.22], [3.72, 6.91, 32.98], [1.04, 2.16, 33.12], [0.37, 5.12, 32.29]], "largest_force_eV_per_A": 0.023}, "notes_on_the_results": {"warnings": ["The joined cell has rearranged, moving an atom of Ca in SrCaSi by 1.2 Å, and another search could end elsewhere.", "The crystals have begun to react or mix, and the values include that. These atoms have lost at least half of their shortest bonds to their own crystal, and are bonded to the other: 1 Ag of CaAgAs (from As to Si).", "The comparison with measurements had no search of the whole zone, and took every spin–orbit shift from r²SCAN, so it doesn't test how the edges of CaAgAs are found here."]}, "run_times": ["structure search with the learned potential PET-MAD and D3 (234 atoms): 438 s on 16 vCPUs (AMD EPYC).", "r²SCAN+rVV10 potentials and edges of a bulk crystal in our DFT code, 2 runs (9 to 12 atoms): 6 s each on 16 vCPUs (AMD EPYC).", "HSE06 band edges of a bulk crystal in our DFT code, 2 runs (9 to 12 atoms): 9 to 12 s each on 16 vCPUs (AMD EPYC).", "r²SCAN+rVV10 relaxation of a slab in our DFT code, 7 runs (90 to 234 atoms): 49 to 1,817 s each on 16 vCPUs (AMD EPYC, Intel Xeon).", "r²SCAN+rVV10 single point of a slab in our DFT code, 3 runs (234 atoms): 390 to 589 s each on 60 vCPUs (AMD EPYC, Intel Xeon).", "r²SCAN+rVV10 single point of a slab in our DFT code, 4 runs (90 to 144 atoms): 123 to 471 s each on 16 vCPUs (Intel Xeon).", "HSE06 band edges of CaAgAs, at listed points and over the zone, in our DFT code (9 atoms): 65 s on 16 vCPUs (Intel Xeon).", "HSE06 band edges of CaAgAs over the zone, without and with spin–orbit coupling, each started from r²SCAN, in our DFT code (9 atoms): 1,268 s on 16 vCPUs (Intel Xeon).", "HSE06 band edges of SrCaSi, at listed points and over the zone, in our DFT code (12 atoms): 18 s on 16 vCPUs (AMD EPYC)."]}